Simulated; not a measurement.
{"material": "P6₃mc ZnS(10-10) [4H polytype] on I4/mmm Bi₂O₂Se(101)", "family": "junctions of semiconductors and insulators", "design": {"substrate": "Bi2O2Se", "film": "ZnS P6_3mc", "fit": 1}, "method": "One abrupt interface between two stoichiometric slabs in vacuum, at 0 K, with the film strained to the substrate. Indices are on the axes of each space group's standard setting. Each crystal was relaxed beforehand in r²SCAN+rVV10 in VASP. The learned potential PET-MAD ranked its faces and endings, and with D3 chose the arrangement, and but for magnetic metals and some other magnets set the film's thinning and inner displacements and each slab's far face, which DFT holds as they are. r²SCAN+rVV10 in our DFT code (PAW, 480 eV, dipole correction) relaxed up to 6 Å on each side of the interface, and the same atoms of each slab alone, for up to three pairs of endings. The values are those of the pair with the highest work of separation less the cost of its two cuts, which is the potential's less what the bare slabs gain in DFT. Band edges are those of the unstrained bulk crystals in HSE06, plus any spin–orbit shift, lined up by the atoms' potentials in each slab's middle, and followed to the interface along any field there. The spin–orbit shifts of Bi₂O₂Se are HSE06's own, on that build. They're how far the whole zone's edges move, against the mean potential, when the coupling is turned on. The spin–orbit shifts of ZnS are from r²SCAN in VASP.", "check_against_measurements": {"summary": "The valence offsets were compared with published measurements on 103 pairs, whatever face was measured, and the conduction offsets on 40, many of them derived from measured gaps. They were 0.91 and 0.93 eV off (root mean square). Half of the valence offsets were within 0.38 eV, but 19 missed by over 1 eV, and the worst by 3.9 eV. Sorted afterwards, those with a face that is said to be made neutral by a partly filled plane, or with a warning of a field, did no better than predicting no change, and those with a gap of over 6 eV were about 1.2 eV off. The work and the dipole are unchecked. About a fifth of the library was added after this comparison: most of its magnets, ordered alloys and semimetals, every crystal of over 24 atoms, and those with Pr, Nd or a noble gas.", "properties": {"valence offset": {"bar": "missed, with a mean error in a change of 0.92 eV, against a bar of 0.35 and 1.76 for predicting no change", "least_change_taken_as_resolved": "0.95 eV"}, "conduction offset": {"bar": "missed, with a mean error in a change of 0.70 eV, against a bar of 0.35 and 1.42 for predicting no change", "least_change_taken_as_resolved": "0.95 eV"}}}, "known_limit": "Our DFT code often warns that a k-mesh, which is shifted off Γ, lacks the crystal's symmetry. For 107 bulk crystals with that warning, the HSE06 gaps were within 0.1 eV of VASP's. Its effect on the slabs is untested.", "warnings": ["Nothing tests how far the two crystals would react in time, or whether this interface could be grown. Other faces, endings or oxygen contents can give very different values."], "caution": "Some of these results are doubtful; see the notes after them.", "substrate": {"formula": "Bi2O2Se", "space_group": "I4/mmm", "lattice_lengths_A": [3.884, 3.884, 12.224], "face": "(101)", "cells_in_the_ending": 1, "outer_planes_before_relaxing": "Bi, O at 0.4 Å, Se at 1.3 Å, O at 2.2 Å", "on_the_relaxed_bare_face": "each element's outermost atom lies at a depth of 0.0 Å for Bi, 0.2 Å for O and 1.1 Å for Se", "hse06_gap_eV": 0.86, "r2scan_rvv10_gap_without_spin_orbit_coupling_eV": 0.85, "spin_orbit_coupling_included": true, "bare_ionisation_energy_eV": 4.83, "bare_electron_affinity_eV": 3.98}, "film": {"formula": "ZnS", "space_group": "P6_3mc", "lattice_lengths_A": [3.796, 3.796, 12.425], "face": "(10-10)", "cells_in_the_ending": 1, "outer_planes_before_relaxing": "ZnS, Zn₂S₂ at 1.1 Å, ZnS at 2.2 Å", "on_the_relaxed_bare_face": "each element's outermost atom lies at a depth of 0.0 Å for S and 0.6 Å for Zn", "note": "The lattice lengths are the unstrained crystal's, and the bare levels the strained film's.", "hse06_gap_eV": 3.44, "r2scan_rvv10_gap_without_spin_orbit_coupling_eV": 2.73, "spin_orbit_coupling_included": true, "bare_ionisation_energy_eV": 6.83, "bare_electron_affinity_eV": 3.38}, "fit": "1 cell of ZnS(10-10) on 2 of Bi₂O₂Se(101), with [1-210] along [010], in 49.8 Å² and 108 atoms; the film is strained by +3.2% and +2.3% in the plane and −2.0% along its normal", "values": {"valence_offset_eV": -1.0, "conduction_offset_eV": 1.58, "work_of_separation_J_per_m2": 0.62, "shortest_distance_across_A": 2.42, "interface_dipole_eV": 0.99, "alignment": "straddling (type I), with the lower conduction edge in Bi₂O₂Se and the higher valence edge in Bi₂O₂Se"}, "standard_errors": {}, "definitions": {"valence_offset_eV": "The film's valence edge less the substrate's.", "conduction_offset_eV": "The film's conduction edge less the substrate's.", "work_of_separation_J_per_m2": "The energy to part the interface into two relaxed slabs, with the film still strained.", "shortest_distance_across_A": "The shortest distance between an atom of the substrate and one of the film.", "interface_dipole_eV": "How far joining raises the film's levels against the substrate's, from where a common vacuum level puts them."}, "search": ["the learned potential PET-MAD, with D3's dispersion, relaxed 32 placings, and has a work of separation of 0.65 J/m² for this one", "Bi₂O₂Se ends, before relaxing and in one cell of its face, in Bi, O at 0.4 Å, Se at 1.3 Å, O at 2.2 Å", "ZnS ends, before relaxing and in one cell of its face, in ZnS, Zn₂S₂ at 1.1 Å, ZnS at 2.2 Å", "this ZnS is the 4H polytype, with four planes of anions to a repeat"], "other_endings": [], "bonding": "shortest distance across 2.42 Å (Zn–Se, the film's atom first); contacts within 1.17 times their covalent radii and 0.7 Å of both atoms' shortest: Zn–Se 2.0 per nm² at 2.42 Å, S–Bi 2.0 per nm² at 2.78 Å", "structure": {"cell_A": [[3.884, 0.0, 0.0], [0.0, 12.826, 0.0], [0.0, 0.0, 56.0]], "symbols": "Bi O Se O Bi Bi O Se O Bi Bi O Se O Bi Bi O Se O Bi Bi O Se O Bi Bi O Se O Bi Bi O Se O Bi Bi O Se O Bi Bi O Se O Bi Bi O Se O Bi Bi O Se O Bi Bi O Se O Bi Zn S Zn Zn S S Zn S Zn S Zn Zn S S Zn S Zn S Zn Zn S S Zn S Zn S Zn Zn S S Zn S Zn S Zn Zn S S Zn S Zn S Zn Zn S S Zn S", "substrate_atoms": 60, "positions_from_the_learned_potential_A": [[3.87, 1.36, 7.55], [1.94, 2.59, 7.73], [0.01, 5.84, 8.65], [3.88, 2.23, 9.53], [1.94, 3.43, 9.74], [3.88, 0.46, 11.12], [1.94, 1.75, 11.41], [3.88, 4.71, 12.33], [3.88, 1.2, 13.26], [1.94, 2.41, 13.64], [1.94, 5.83, 14.72], [1.94, 0.62, 15.11], [3.88, 3.53, 16.03], [3.88, 0.03, 16.96], [1.94, 1.23, 17.34], [1.94, 4.65, 18.43], [3.88, 5.85, 18.81], [3.88, 2.35, 19.73], [1.94, 5.27, 20.66], [1.94, 0.05, 21.04], [1.94, 3.48, 22.13], [3.88, 4.68, 22.51], [3.88, 1.18, 23.33], [1.94, 4.18, 24.32], [0.0, 5.34, 24.64], [1.94, 2.26, 26.03], [3.88, 3.64, 26.25], [3.88, 0.17, 26.92], [1.94, 2.96, 28.07], [0.0, 4.16, 28.32], [1.93, 7.77, 7.55], [3.88, 9.01, 7.73], [1.95, 12.25, 8.65], [1.94, 8.64, 9.53], [3.88, 9.84, 9.74], [1.94, 6.87, 11.12], [0.0, 8.17, 11.41], [1.94, 11.12, 12.33], [1.94, 7.62, 13.26], [3.88, 8.82, 13.64], [3.88, 12.24, 14.72], [3.88, 7.03, 15.11], [1.94, 9.94, 16.03], [1.94, 6.44, 16.96], [3.88, 7.64, 17.34], [3.88, 11.06, 18.43], [1.94, 12.27, 18.81], [1.94, 8.77, 19.73], [3.88, 11.68, 20.66], [3.88, 6.47, 21.04], [3.88, 9.89, 22.13], [1.94, 11.09, 22.51], [1.94, 7.57, 23.47], [3.88, 10.53, 24.37], [1.94, 11.85, 24.66], [0.0, 8.96, 25.98], [1.94, 10.07, 26.21], [1.94, 6.31, 27.69], [0.0, 9.85, 27.97], [1.94, 10.95, 28.31], [3.88, 0.86, 47.83], [3.88, 2.94, 48.45], [1.94, 3.78, 47.46], [1.94, 10.28, 46.8], [1.94, 6.09, 47.45], [1.93, 12.5, 47.35], [3.88, 6.58, 46.38], [3.88, 9.22, 46.32], [1.93, 0.56, 45.07], [1.93, 2.87, 45.16], [3.88, 3.67, 44.1], [3.88, 10.05, 44.08], [3.88, 6.03, 44.09], [3.88, 12.43, 44.13], [1.93, 6.85, 43.06], [1.94, 9.22, 43.08], [3.88, 0.44, 41.94], [3.87, 2.81, 41.92], [1.93, 3.64, 40.89], [1.94, 10.05, 40.9], [1.93, 6.02, 40.88], [1.93, 12.43, 40.9], [3.88, 6.85, 39.84], [3.88, 9.22, 39.86], [1.93, 0.44, 38.72], [1.93, 2.81, 38.7], [3.87, 3.64, 37.66], [3.88, 10.05, 37.68], [3.88, 6.02, 37.66], [3.88, 12.43, 37.68], [1.93, 6.85, 36.62], [1.94, 9.22, 36.64], [3.88, 0.44, 35.5], [3.87, 2.81, 35.48], [1.93, 3.64, 34.46], [1.93, 10.13, 34.51], [1.93, 6.01, 34.42], [1.93, 12.48, 34.42], [3.88, 6.93, 33.43], [3.88, 9.25, 33.57], [1.94, 0.25, 32.13], [1.93, 2.82, 32.2], [3.87, 3.93, 31.71], [3.88, 10.11, 31.42], [3.88, 6.14, 31.2], [3.88, 12.4, 31.08], [1.94, 6.99, 30.01], [1.93, 9.24, 30.48]], "relaxed_positions_A": [[3.87, 1.36, 7.55], [1.94, 2.59, 7.73], [0.01, 5.84, 8.65], [3.88, 2.23, 9.53], [1.94, 3.43, 9.74], [3.88, 0.46, 11.12], [1.94, 1.75, 11.41], [3.88, 4.71, 12.33], [3.88, 1.2, 13.26], [1.94, 2.41, 13.64], [1.94, 5.83, 14.72], [1.94, 0.62, 15.11], [3.88, 3.53, 16.03], [3.88, 0.03, 16.96], [1.94, 1.23, 17.34], [1.94, 4.65, 18.43], [3.88, 5.85, 18.81], [3.88, 2.35, 19.73], [1.94, 5.27, 20.66], [1.94, 0.05, 21.04], [1.94, 3.48, 22.13], [3.88, 4.68, 22.51], [3.88, 1.17, 23.34], [1.94, 4.18, 24.33], [0.0, 5.34, 24.62], [1.94, 2.29, 26.04], [3.89, 3.64, 26.27], [3.88, 0.17, 26.94], [1.94, 2.97, 28.08], [-0.0, 4.15, 28.33], [1.93, 7.77, 7.55], [3.88, 9.01, 7.73], [1.95, 12.25, 8.65], [1.94, 8.64, 9.53], [3.88, 9.84, 9.74], [1.94, 6.87, 11.12], [0.0, 8.17, 11.41], [1.94, 11.12, 12.33], [1.94, 7.62, 13.26], [3.88, 8.82, 13.64], [3.88, 12.24, 14.72], [3.88, 7.03, 15.11], [1.94, 9.94, 16.03], [1.94, 6.44, 16.96], [3.88, 7.64, 17.34], [3.88, 11.06, 18.43], [1.94, 12.27, 18.81], [1.94, 8.77, 19.73], [3.88, 11.68, 20.66], [3.88, 6.47, 21.04], [3.88, 9.89, 22.13], [1.94, 11.09, 22.51], [1.94, 7.56, 23.47], [3.89, 10.52, 24.38], [1.94, 11.84, 24.66], [-0.0, 8.96, 26.0], [1.94, 10.06, 26.23], [1.94, 6.32, 27.71], [-0.0, 9.85, 27.99], [1.94, 10.96, 28.32], [3.88, 0.85, 47.86], [3.88, 2.93, 48.48], [1.94, 3.78, 47.48], [1.94, 10.28, 46.82], [1.94, 6.08, 47.47], [1.94, 12.49, 47.37], [3.88, 6.57, 46.4], [3.88, 9.21, 46.34], [1.94, 0.55, 45.1], [1.94, 2.87, 45.19], [3.88, 3.66, 44.13], [3.89, 10.05, 44.11], [3.88, 6.03, 44.11], [3.88, 12.43, 44.16], [1.94, 6.84, 43.09], [1.94, 9.21, 43.11], [3.88, 0.43, 41.97], [3.87, 2.8, 41.95], [1.93, 3.63, 40.91], [1.94, 10.04, 40.92], [1.94, 6.01, 40.91], [1.94, 12.42, 40.93], [3.88, 6.84, 39.87], [3.89, 9.21, 39.88], [1.94, 0.43, 38.75], [1.93, 2.8, 38.73], [3.87, 3.63, 37.69], [3.88, 10.04, 37.7], [3.88, 6.01, 37.69], [3.88, 12.42, 37.71], [1.94, 6.84, 36.65], [1.94, 9.21, 36.66], [3.88, 0.43, 35.53], [3.87, 2.8, 35.51], [1.93, 3.63, 34.48], [1.94, 10.12, 34.53], [1.93, 6.0, 34.45], [1.94, 12.47, 34.45], [3.88, 6.92, 33.45], [3.88, 9.25, 33.59], [1.94, 0.24, 32.15], [1.93, 2.8, 32.22], [3.87, 3.91, 31.71], [3.88, 10.09, 31.42], [3.88, 6.12, 31.22], [3.88, 12.4, 31.1], [1.94, 6.97, 30.04], [1.94, 9.22, 30.49]], "largest_force_eV_per_A": 0.036}, "notes_on_the_results": {"warnings": ["The comparison with measurements had no search of the whole zone, and took every spin–orbit shift from r²SCAN, so it doesn't test how the edges of Bi₂O₂Se are found here."]}, "run_times": ["structure search with the learned potential PET-MAD and D3 (108 atoms): 200 s on 16 vCPUs (AMD EPYC).", "r²SCAN+rVV10 potentials and edges of a bulk crystal in our DFT code, 2 runs (5 to 8 atoms): 5 to 7 s each on 16 vCPUs (AMD EPYC).", "HSE06 band edges of a bulk crystal in our DFT code, 2 runs (5 to 8 atoms): 6 to 20 s each on 16 vCPUs (AMD EPYC, Intel Xeon).", "r²SCAN+rVV10 relaxation of a slab in our DFT code, 3 runs (48 to 108 atoms): 58 to 201 s each on 16 vCPUs (AMD EPYC, Intel Xeon).", "r²SCAN+rVV10 single point of a slab in our DFT code, 3 runs (48 to 108 atoms): 18 to 108 s each on 16 vCPUs (AMD EPYC).", "HSE06 band edges of Bi₂O₂Se, at listed points and over the zone, in our DFT code (5 atoms): 14 s on 16 vCPUs (AMD EPYC).", "HSE06 band edges of Bi₂O₂Se over the zone, without and with spin–orbit coupling, each started from r²SCAN, in our DFT code (5 atoms): 34 s on 16 vCPUs (Intel Xeon).", "HSE06 band edges of ZnS, at listed points and over the zone, in our DFT code (8 atoms): 13 s on 16 vCPUs (AMD EPYC)."]}